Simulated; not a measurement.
{"subject": "Segregation of Pd to the Σ9 (221)[1-10] symmetric tilt boundary of Mo (bcc)", "series": ["Guests at the Σ9 (221)[1-10] symmetric tilt boundary of Mo (bcc), in which the guest changes", "Pd at the grain boundaries of Mo (bcc), in which the boundary changes", "Pd at the Σ9 (221)[1-10] symmetric tilt boundary of bcc metals, in which the host changes"], "method": "Plane-wave PAW r²SCAN, at a cutoff of 450 eV, with no spin–orbit coupling, zero-point energy or entropy. The periodic cell has 144 sites and one guest for every 0.89 nm² of the boundary, 9.5 Å from its images. Its size is fixed, and its second boundary, whose atoms are held, is 12.9 Å away. The learned potential PET-MAD proposed forms at the boundary from 30 starts. r²SCAN relaxed 7 of those forms, mostly the likeliest to be lowest. The perfect crystal, in a cell of 128 sites, was searched likewise. The starts had the guest both on sites and in holes, and an atom that it replaces goes to the perfect crystal. A guest beside a vacancy wasn't tried, and a large one may lie lower there. Relaxations ran to 0.015 eV/Å, looser than the program's default, on 4 k-points with a Gaussian smearing of 0.25 eV. Each energy is a single point on 26 k-points, at a smearing of 0.15 eV, with a search for lower electronic states, extrapolated to no smearing. In those the program solves a few k-points and interpolates to the rest, which isn't its default, and the search's trials take a coarser mesh. The other cells' meshes are about as dense. The other methods are such single points on r²SCAN's lowest structures, scaled to their own volume of Mo: PBEsol (360 eV, lengths × 0.9932) and RPBE (360 eV, lengths × 1.008). Neighbours are an element's atoms up to 1.25 times as far as its nearest. A segregation energy is a form's energy less that of the guest's lowest form in the perfect crystal, so a negative one means that the boundary binds it. Whether the guest would dissolve or precipitate isn't tested.", "known_errors": "In our tests on 14 cases in metals, twice the area moved the lowest segregation energy by 0.04 eV on average (6% of the mean size, and at most 0.20 eV), and the change in the work of separation by 0.05 eV on average (5% of the mean size, and at most 0.39 eV). Harder searches on other potentials found a form over 0.05 eV lower, in the bulk or at the boundary, in none of 40 random cases, and on the faces in 1 of 40.", "lab_check": "This sort missed its lab check, of segregation energies in metals. Differences between guests' enthalpies in one metal were off by 0.43 eV, or 139% of their measured size. The median of three of our higher-energy boundaries stood for a polycrystal. Ours is the lowest site's energy at 0 K, while a measurement is made hot, and averages over many sites.", "clean_boundary": {"method": "r²SCAN", "crystal": "bcc", "sigma": 9, "disorientation_deg": 38.94, "energy_J_m2": 2.258, "excess_volume_A": 0.25, "work_of_separation_J_m2": 4.32, "roomiest_hole_radius_A": 2.11, "roomiest_hole_radius_in_the_bulk_A": 1.76, "repeat_in_coincidence_cells": 1, "found_by": "A search of 2,427 trials on interatomic potentials, ranked by the learned PET-MAD, varied the grains' slide, the boundary's number of atoms and its repeat, at the crystal's composition. r²SCAN relaxed the lowest candidates, and this is the lowest of those that ended soundly, or the simplest that ties with it. Another form lies within 3% of its energy."}, "in_the_perfect_crystal": [{"form": "in place of Mo", "r²SCAN": {"site_without_the_guest": {"neighbours": "14 Mo at a mean 2.91 Å", "Voronoi_volume_A3": 15.6}, "guest_to_neighbours_A": {"Mo": [2.78, 2.78, 2.78, 2.78, 2.78, 2.78, 2.78, 2.78, 3.1, 3.1, 3.1, 3.1, 3.1, 3.11]}, "guest_Voronoi_volume_A3": 16.1, "largest_move_of_the_host_A": 0.05, "guest_Bader_charge_e": -0.88}}], "at_the_boundary": [{"form": "in place of Mo, 0.5 Å from the plane (the tightest site)", "such_places_per_nm2": 3.36, "r²SCAN": {"site_without_the_guest": {"neighbours": "10 Mo at a mean 2.74 Å", "Voronoi_volume_A3": 14.9}, "guest_to_neighbours_A": {"Mo": [2.46, 2.5, 2.6, 2.77, 2.77, 2.77, 2.86, 2.86, 2.88, 2.88, 3.04]}, "guest_Voronoi_volume_A3": 15.0, "largest_move_of_the_host_A": 0.07, "guest_Bader_charge_e": -1.06, "segregation_energy_eV": -1.51}}, {"form": "in place of Mo, 0.8 Å from the plane", "such_places_per_nm2": 3.36, "r²SCAN": {"site_without_the_guest": {"neighbours": "11 Mo at a mean 2.83 Å", "Voronoi_volume_A3": 16.2}, "guest_to_neighbours_A": {"Mo": [2.55, 2.59, 2.7, 2.79, 2.79, 2.86, 2.86, 2.96, 2.97, 2.99, 2.99]}, "guest_Voronoi_volume_A3": 16.3, "largest_move_of_the_host_A": 0.08, "guest_Bader_charge_e": -1.0, "segregation_energy_eV": -1.49}}, {"form": "in place of Mo, 1.8 Å from the plane", "such_places_per_nm2": 3.36, "r²SCAN": {"site_without_the_guest": {"neighbours": "11 Mo at a mean 2.80 Å", "Voronoi_volume_A3": 15.4}, "guest_off_that_site_A": 0.32, "guest_to_neighbours_A": {"Mo": [2.54, 2.55, 2.74, 2.78, 2.82, 2.82, 2.93, 2.96, 2.96, 3.03, 3.03]}, "guest_Voronoi_volume_A3": 16.5, "largest_move_of_the_host_A": 0.84, "guest_Bader_charge_e": -0.97, "segregation_energy_eV": -1.2}}, {"form": "in place of Mo, 2.3 Å from the plane", "such_places_per_nm2": 3.36, "r²SCAN": {"site_without_the_guest": {"neighbours": "13 Mo at a mean 2.91 Å", "Voronoi_volume_A3": 16.4}, "guest_to_neighbours_A": {"Mo": [2.77, 2.8, 2.8, 2.8, 2.8, 2.81, 2.84, 2.84, 2.84, 3.11, 3.14, 3.16, 3.17, 3.3]}, "guest_Voronoi_volume_A3": 16.7, "largest_move_of_the_host_A": 0.08, "guest_Bader_charge_e": -0.81, "segregation_energy_eV": -0.99}}, {"form": "in place of Mo, 1.8 Å from the plane", "such_places_per_nm2": 3.36, "r²SCAN": {"site_without_the_guest": {"neighbours": "7 Mo at a mean 2.68 Å", "Voronoi_volume_A3": 16.2}, "guest_off_that_site_A": 0.33, "guest_to_neighbours_A": {"Mo": [2.42, 2.56, 2.59, 2.73, 2.73, 2.9, 2.9, 3.02, 3.02]}, "guest_Voronoi_volume_A3": 16.3, "largest_move_of_the_host_A": 0.5, "guest_Bader_charge_e": -0.95, "segregation_energy_eV": -0.97}}, {"form": "in place of Mo, 1.0 Å from the plane (the roomiest site)", "such_places_per_nm2": 3.36, "r²SCAN": {"site_without_the_guest": {"neighbours": "13 Mo at a mean 3.01 Å", "Voronoi_volume_A3": 18.6}, "guest_off_that_site_A": 0.36, "guest_to_neighbours_A": {"Mo": [2.79, 2.79, 2.83, 2.84, 2.88, 2.88, 3.09, 3.1, 3.15, 3.18, 3.24, 3.4]}, "guest_Voronoi_volume_A3": 19.1, "largest_move_of_the_host_A": 0.07, "guest_Bader_charge_e": -0.63, "segregation_energy_eV": -0.83}}], "lowest_form": {"segregation_energy_eV": {"r²SCAN": -1.51, "PBEsol": -1.38, "RPBE": -1.32}, "agreement": "The methods agree on the sign. In r²SCAN, PBEsol and RPBE the boundary binds the guest. They span 0.19 eV, or 13% of the largest."}, "cohesion": {"method": "The cell is parted at the weakest cut that was found for the clean boundary (others may be as weak) by 13 Å of vacuum, with a dipole correction, and relaxed. The change in the work of separation is the guest's energy on the faces less that in its lowest form at the boundary (Rice and Wang's measure), so a positive one strengthens it and a negative one embrittles it. This is ideal brittle parting, with no plasticity, and it matters only as far as the guest gathers there. r²SCAN relaxed 3 of the potential's forms on the faces. Some places that would also draw an added Mo atom out of the perfect crystal aren't counted for an added guest.", "lab_check": "This sort passed its lab check, of the sign of a guest's effect on cohesion in metals. Most of those measurements are loose, and the size of the change is unchecked.", "with_the_guest_in_its_lowest_form_on_or_just_under_either_face": {"form": "in place of Mo, in the outermost plane of a face", "r²SCAN": {"site_without_the_guest": {"neighbours": "6 Mo at a mean 2.73 Å"}, "guest_to_neighbours_A": {"Mo": [2.59, 2.75, 2.75, 2.86, 2.99, 3.07, 3.07]}, "largest_move_of_the_host_A": 0.11, "guest_Bader_charge_e": -0.69, "change_in_work_function_eV": 0.14, "segregation_energy_eV": -1.97}, "change_in_work_of_separation_eV_per_guest": {"r²SCAN": -0.47, "PBEsol": -0.5, "RPBE": -0.65}, "at_this_coverage": {"r²SCAN": {"J_m2": -0.08, "percent_of_the_clean_work": -2.0}}, "agreement": "The methods agree on the sign. In r²SCAN, PBEsol and RPBE it lowers the work of separation of the boundary. They span 0.18 eV, or 28% of the largest."}, "with_the_guest_left_where_that_cut_finds_it": "the same form"}, "structure": {"about": "The lowest form at the boundary, relaxed in r²SCAN, in Å, from the guest outwards. The boundary is normal to z.", "cell": [[6.684, 6.684, 0.0], [-6.684, 6.684, 0.0], [0.0, 0.0, 25.712]], "atoms": "Pd 0.00 0.00 0.00; Mo 0.00 0.64 -2.38; Mo 0.00 0.88 2.34; Mo 0.00 -2.26 1.29; Mo 2.28 1.56 0.05; Mo -2.28 1.56 0.04; Mo 0.00 -2.47 -1.26; Mo -2.18 -0.95 -1.57; Mo 2.18 -0.95 -1.57; Mo 2.18 -0.69 1.75; Mo -2.18 -0.69 1.75; Mo 0.00 3.01 0.49; Mo -2.21 2.07 -2.71; Mo 2.21 2.07 -2.71; Mo 0.00 -1.63 -3.77; Mo 0.00 -1.42 3.86; Mo 2.22 2.30 2.75; Mo -2.22 2.30 2.75; Mo 2.22 -3.62 0.47; Mo -2.22 -3.62 0.47; Mo -4.45 0.04 0.02; Mo 4.45 0.03 0.02; Mo 0.00 3.57 -3.18; Mo -2.23 -0.17 -4.28; Mo 2.23 -0.17 -4.28; Mo 2.22 0.07 4.36; Mo -2.23 0.07 4.37; Mo 2.23 -2.89 3.30; Mo -2.23 -2.89 3.30; Mo -2.23 -3.11 -3.19; Mo 2.23 -3.11 -3.20; Mo -2.25 4.27 -1.28; Mo 2.25 4.27 -1.28; Mo 0.00 3.79 3.30; Mo 0.00 1.35 -4.84; Mo -4.45 0.65 -2.32; Mo 4.46 0.66 -2.32; Mo 4.45 0.85 2.34; Mo -4.46 0.85 2.34; Mo 4.45 -2.22 1.29; Mo 0.00 -5.14 0.05; Mo -4.46 -2.22 1.30; Mo 0.00 1.57 4.90; Mo 0.00 -4.40 2.77; Mo 0.00 -4.61 -2.73; Mo 0.00 5.73 -1.61; Mo -4.45 -1.64 -3.76; Mo 4.45 -1.64 -3.76; Mo 4.44 -1.42 3.86; Mo -4.45 -1.42 3.86; Mo 0.00 5.98 1.77; Mo 2.23 2.82 -5.34; Mo -2.23 2.82 -5.34; Mo 0.00 -0.90 -6.38; Mo 0.00 -0.66 6.47; Mo 0.00 -3.63 5.41; Mo 0.00 -3.87 -5.34; Mo 2.23 3.05 5.42; Mo -2.23 3.05 5.42; Mo 2.23 -2.15 5.94; Mo -2.23 -2.15 5.94; Mo -4.45 1.34 -4.83; Mo 4.45 1.34 -4.83; Mo -2.23 -2.38 -5.86; Mo 2.23 -2.38 -5.86; Mo 4.45 1.57 4.89; Mo -4.46 1.57 4.89; Mo 0.00 4.31 -5.85; Mo 2.23 0.60 -6.92; Mo -2.23 0.60 -6.92; Mo 2.23 0.83 7.00; Mo -2.23 0.83 7.00; Mo 0.00 4.54 5.93; Mo 0.00 2.08 -7.43; Mo 0.00 6.52 -4.28; Mo -4.46 -0.89 -6.38; Mo 4.46 -0.89 -6.38; Mo 0.00 2.32 7.51; Mo 4.45 -0.65 6.47; Mo -4.45 -0.65 6.47; Mo 0.00 -6.61 4.37; Mo 0.00 -2.89 8.03; Mo 0.00 -3.12 -7.97; Mo -4.45 2.08 -7.44; Mo 4.45 2.08 -7.44; Mo 2.23 -1.63 -8.48; Mo -2.23 -1.63 -8.48; Mo 2.22 -4.36 7.51; Mo -2.23 -4.36 7.51; Mo 2.23 -1.39 8.58; Mo -2.23 -1.39 8.58; Mo 0.00 -0.12 -8.99; Mo 2.23 3.57 -7.97; Mo -2.23 3.57 -7.97; Mo 0.00 0.09 9.09; Mo 0.00 -5.86 7.00; Mo -2.23 3.80 8.03; Mo 2.23 3.80 8.03; Mo 0.00 -6.08 -6.92; Mo 0.00 5.06 -8.48; Mo -2.23 1.35 -9.55; Mo 2.23 1.35 -9.55; Mo 2.23 1.57 9.65; Mo -2.23 1.57 9.65; Mo 4.46 -0.12 -8.99; Mo -4.46 -0.12 -8.99; Mo 0.00 5.30 8.57; Mo 4.46 0.09 9.09; Mo -4.46 0.09 9.09; Mo 0.00 2.83 -10.11; Mo 0.00 3.06 10.14; Mo 0.00 -2.20 10.55; Mo 0.00 -2.41 -10.52; Mo 0.00 -5.11 9.65; Mo 0.00 -5.34 -9.55; Mo 2.23 -3.63 10.14; Mo -2.23 -3.63 10.14; Mo -2.23 -3.86 -10.11; Mo 2.23 -3.86 -10.11; Mo 2.23 -0.84 -11.08; Mo -2.23 -0.84 -11.08; Mo 2.23 -0.59 11.26; Mo -2.23 -0.59 11.26; Mo -2.23 4.28 -10.52; Mo 2.23 4.28 -10.52; Mo 0.00 0.67 -11.58; Mo 0.00 0.89 11.56; Mo 4.46 -2.20 10.55; Mo -4.46 -2.20 10.55; Mo 4.46 0.67 -11.58; Mo -4.46 0.67 -11.58; Mo 4.46 0.89 11.56; Mo -4.46 0.89 11.56; Mo 0.00 5.84 -11.08; Mo 2.23 2.08 -12.39; Mo -2.23 2.08 -12.39; Mo 0.00 6.10 11.26; Mo 0.00 -1.58 -12.83; Mo 0.00 -4.61 -12.39; Mo 0.00 3.59 -12.81; Mo 2.23 -3.10 -12.81; Mo -2.23 -3.10 -12.81; Mo 4.46 -1.58 -12.83; Mo -4.46 -1.58 -12.83"}, "run_times": ["relaxations with the learned potential PET-MAD, which propose the guest's sites, 3 runs (128 to 144 atoms): 52 to 129 s each on 16 vCPUs (AMD EPYC, Intel Xeon).", "r²SCAN relaxation, 16 runs (128 to 145 atoms): 177 to 468 s each on 8 vCPUs (AMD EPYC).", "r²SCAN single point, with a search for lower electronic states, in the DFT code, 10 runs (128 to 144 atoms): 340 to 5,285 s each on 16 vCPUs (AMD EPYC, AMD EPYC 9755, Intel Xeon).", "PBEsol stresses of the perfect crystal, for its lattice, in the DFT code (1 atoms): 5 s on 16 vCPUs (AMD EPYC).", "PBEsol single point, with a search for lower electronic states, in the DFT code, 2 runs (128 to 144 atoms): 266 to 517 s each on 16 vCPUs (AMD EPYC, Intel Xeon).", "PBEsol single point, with a search for lower electronic states, in the DFT code (128 atoms): 25 s on one H200.", "RPBE stresses of the perfect crystal, for its lattice, in the DFT code (1 atoms): 4 s on 16 vCPUs (AMD EPYC).", "RPBE single point, with a search for lower electronic states, in the DFT code, 2 runs (128 to 144 atoms): 172 to 489 s each on 16 vCPUs (AMD EPYC).", "RPBE single point, with a search for lower electronic states, in the DFT code (128 atoms): 15 s on one H200.", "PBEsol single point, with a search for lower electronic states, in the DFT code, 3 runs (144 atoms): 26 to 34 s each on one H100.", "RPBE single point, with a search for lower electronic states, in the DFT code, 3 runs (144 atoms): 33 to 38 s each on one H100.", "r²SCAN relaxation, in which at least one calculation stopped for want of memory: 480 s on 8 vCPUs (AMD EPYC).", "r²SCAN relaxation (144 atoms): 19 s on one H200.", "r²SCAN relaxation, 4 runs (144 atoms): 413 to 599 s each on 16 vCPUs (AMD EPYC, Intel Xeon).", "r²SCAN single point, with a search for lower electronic states, in the DFT code (144 atoms): 61 s on one H200."]}